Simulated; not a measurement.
{"formula": "Li(NH3)2NH2", "space_group": "C222_1", "property": "band gap", "method": {"name": "HSE06, without phonons or spin–orbit coupling, but for the values that name the coupling", "program": "dft", "known_error": "In our tests on crystals other than halides to which it gave 4 to 6 eV, HSE06 missed 14 measured band gaps by 0.4 eV on average, nearly always too narrow, and 28 edges of absorption by as much, either way."}, "notes": ["HSE06's band edges were sought on its k-mesh, at points where the ground state's bands lie at or near their edges, and where its own levels pointed to a narrower gap. So a place that symmetry doesn't fix is usually taken from those bands, and is only rough.", "Coordinates of k are in the reciprocal axes of the conventional cell."], "caution": "The crystal's structure or ground state is in some doubt; see the notes after the results.", "values": {"band_gap_eV": 4.19, "gap_type": "indirect", "valence_top_at": "near k = (0.52, 0, 0.29)", "conduction_bottom_at": "Γ", "least_direct_gap_eV": 4.48, "least_direct_gap_at": "Γ", "band_gap_with_spin_orbit_eV": 4.19}, "structure": {"cell": {"a": 5.21, "b": 13.807, "c": 4.854}, "sites": [["Li", "4b", 0, 0.0858, 0.25], ["N", "4a", 0.7826, 0, 0], ["N", "8c", 0.2565, 0.1649, -0.0122], ["H", "8c", 0.0674, 0.3642, 0.5288], ["H", "8c", 0.2034, 0.1326, 0.8069], ["H", "8c", 0.1586, 0.5119, 0.8409], ["H", "8c", 0.2086, 0.2646, 0.4388]], "relaxed_in": "r²SCAN+rVV10", "starting_structure": "a guess, made by putting other elements into another crystal's structure, and relaxing or resizing it with learned potentials"}, "ground_state": {"method": "r²SCAN+rVV10", "program": "dft", "energy_above_hull_meV_per_atom": 20, "band_gap_eV": 3.17, "magnetic_order": "none"}, "notes_on_the_results": {"notes": ["Spin–orbit coupling doesn't change the gap in r²SCAN on this structure, and so is taken not to change HSE06's.", "The remaining notes are on the crystal's structure and ground state.", "The crystal's relaxation moved far from the starting structure."]}, "run_times": {"this_property": ["HSE06 single point with band energies (24 atoms, 36 k-points, bands at 4 k-points): 11 s on 16 vCPUs (AMD EPYC).", "r²SCAN single point, 2 runs (24 atoms): 10 s (75 k-points) and 15 s (216 k-points) on 4 vCPUs (Intel Xeon).", "r²SCAN single point with band energies (24 atoms, 75 k-points, bands at 63 k-points): 4 s on 16 vCPUs (AMD EPYC).", "r²SCAN single point with band energies (24 atoms, 75 k-points, bands at 14 k-points): 10 s on 4 vCPUs (Intel Xeon).", "r²SCAN+SOC single point with band energies (24 atoms, 75 k-points, with a search for the band edges over many further k-points): 11 s on 16 vCPUs (AMD EPYC).", "Together these used 9.3 vCPU-minutes.", "Of these, the runs added for a study of the band edges with spin–orbit coupling (methods run: r²SCAN, r²SCAN+SOC) used 6.3 vCPU-minutes.", "A calculation may also rest on runs that weren't added for it."]}}